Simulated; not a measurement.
{"formula": "InTi5Te8", "space_group": "C2/m", "property": "plasma frequency and Fermi velocity", "method": {"name": "r²SCAN+rVV10", "program": "The DFT code and BoltzTraP2 26.3.1", "known_error": "In our tests on 28 metals, its plasma frequencies missed the measured ones by 13% in the median and were mostly too high, most of all in the magnets Fe and FeSn, at 1.7 and 2.6 times the measured."}, "notes": ["BoltzTraP2 interpolated the bands from 414 irreducible k-points. The sums over the Fermi surface are at 300 K, without spin–orbit coupling. The plasma frequency is Drude's, unscreened. All electrons are taken to have one mean free path λ, which isn't calculated. Correlations that make electrons heavier are left out.", "These are the figures of the magnetic order that is given, and can change much with that order.", "The remaining notes are on the crystal's structure and ground state.", "r²SCAN+rVV10 can give a metal moments that are too large, or that the real one lacks, and can choose the wrong order."], "values": {"plasma_frequency_eV": 1.22, "rms_fermi_velocity_1e5_m_per_s": 2.09, "resistivity_times_mean_free_path_1e-16_ohm_m2": 75.3, "lowest_plasma_frequency_eV": 0.51, "highest_plasma_frequency_eV": 1.93, "resistivity_times_mean_free_path_along_best_axis_1e-16_ohm_m2": 32.1, "resistivity_times_mean_free_path_along_worst_axis_1e-16_ohm_m2": 313, "spin_polarisation_of_current_percent": -4}, "structure": {"cell": {"a": 20.233, "b": 3.852, "c": 9.696, "beta": 104.26}, "sites": [["In", "2a", 0, 0, 0], ["Ti", "2d", 0, 0.5, 0.5], ["Ti", "4i", 0.1481, 0, 0.4945], ["Ti", "4i", 0.2102, 0, 0.8517], ["Te", "4i", 0.0716, 0, 0.6854], ["Te", "4i", 0.2588, 0, 0.3431], ["Te", "4i", 0.3425, 0, 0.9994], ["Te", "4i", 0.4161, 0, 0.6904]], "relaxed_in": "r²SCAN+rVV10", "starting_structure": "a guess, made by putting other elements into another crystal's structure, and relaxing or resizing it with learned potentials"}, "ground_state": {"method": "r²SCAN+rVV10", "program": "dft", "energy_above_hull_meV_per_atom": 23, "magnetic_order": "ferromagnetic"}, "notes_on_the_results": {"notes": ["The plasma frequency is 1.93 eV along b, 0.68 at 17° from the normal to the ab plane and 0.51 at 17° from a, with a root mean square of 1.22.", "The resistivity times λ is 32.1 × 10⁻¹⁶ Ω m² along b, 183 at 13° from the normal to the ab plane and 313 at 13° from a, with a harmonic mean of 75.3.", "The mean plasma frequency is 0.84 eV for the majority spin and 0.88 eV for the minority spin, which add in squares. In these sums the two spins have 0.22 and 0.12 states per eV and atom, with root-mean-square velocities of 1.79 and 2.56 × 10⁵ m/s. With one relaxation time, the current's spin polarisation is 4%, in favour of the minority spin."]}, "run_times": {"this_property": ["r²SCAN+rVV10 single point with band energies, 5 runs (14 atoms, 320 k-points, spin-polarised): from 46 s (bands at 60 k-points) to 3.0 min (bands at 320 k-points) on 16 vCPUs (AMD EPYC), summing to 8.3 min.", "BoltzTraP2, band interpolation and Boltzmann transport, 3 runs (14 atoms, 13 bands): from 4 s (60 irreducible k-points) to 4 s (414 irreducible k-points) on 4 vCPUs (AMD EPYC), summing to 12 s.", "Together these used 2.2 vCPU-hours."]}}